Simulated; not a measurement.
{"material": "amorphous Si₈₂Y₁₈ oxynitride with 40% N", "family": "silicate, aluminate and oxynitride glasses", "design": {"Al": 0, "Mg": 0, "Sr": 0, "La": 0, "Y": 18, "Sc": 0, "Ta": 0, "Ti": 0, "nitrogen": 40}, "nominal_atomic_percent": {"Si": 31.64, "Y": 6.95, "O": 36.85, "N": 24.57}, "method": "One small cell of this glass, which a learned potential quenched from the melt. r²SCAN in the DFT code relaxed the atoms without spin, in a cell whose volume the potential had set, and HSE06 was run on the result. A gap lies between a cell's highest filled and lowest empty levels at Γ, so tail and defect states count. The formation energy is from the elements' crystals and O₂ and N₂ molecules, with no correction. The quench is many orders of magnitude faster than any real melt's, and the glass has no hydrogen or pores, so a deposited film may be denser or lighter. This composition may crystallise, unmix or lose nitrogen when it is really melted.", "check_against_measurements": "None of these values has been checked against measurements.", "atoms_in_the_cell": {"N": 20, "O": 29, "Si": 25, "Y": 6}, "shows_crystalline_order": false, "formation_energy_ev_per_atom": -2.225, "r2scan_gap_ev": 3.44, "hse06_gap_ev": 4.32, "relaxation": {"converged": true, "steps": 10, "energy_change_ev": -0.16, "largest_force_left_ev_per_angstrom": 0.015}, "structure_from_the_learned_potential": {"cubic_cell_side_angstrom": 10.086, "positions_angstrom": {"N": [[8.42, 8.804, 6.372], [7.492, 1.299, 5.264], [0.618, 7.868, 2.896], [0.976, 9.318, 0.411], [8.383, 2.535, 8.552], [5.211, 2.821, 4.402], [0.556, 7.262, 5.268], [1.036, 3.02, 8.044], [8.326, 5.496, 8.444], [0.935, 8.241, 7.669], [3.318, 3.799, 8.523], [6.471, 0.949, 2.595], [3.33, 7.215, 6.349], [8.631, 5.956, 3.787], [2.883, 6.29, 1.625], [8.553, 3.276, 3.636], [10.068, 6.724, 0.538], [6.257, 4.687, 2.471], [2.238, 1.715, 0.12], [4.141, 5.645, 3.985]], "O": [[5.848, 7.064, 5.759], [5.972, 8.494, 8.41], [6.119, 3.851, 8.733], [3.452, 3.785, 2.593], [10.02, 0.552, 7.698], [4.874, 2.204, 7.003], [5.737, 8.354, 2.348], [2.396, 7.132, 9.422], [2.732, 3.262, 5.786], [3.887, 9.78, 0.957], [9.928, 0.014, 4.508], [3.088, 9.691, 8.63], [9.707, 2.525, 5.953], [4.828, 1.679, 9.497], [9.837, 1.622, 1.442], [8.658, 8.708, 8.964], [1.236, 5.109, 3.538], [1.493, 5.422, 6.942], [6.877, 9.83, 0.436], [1.434, 4.5, 0.236], [2.368, 9.291, 4.626], [4.761, 4.737, 6.321], [7.543, 9.055, 3.92], [7.598, 4.018, 6.323], [7.239, 7.055, 0.253], [1.844, 0.844, 2.609], [8.604, 8.941, 1.727], [5.039, 0.185, 4.858], [8.414, 4.714, 1.152]], "Si": [[4.461, 6.201, 5.606], [1.83, 8.632, 9.091], [6.097, 1.291, 4.222], [1.665, 6.13, 0.442], [10.02, 8.249, 1.37], [9.505, 9.092, 7.618], [1.66, 7.037, 6.591], [1.97, 3.219, 9.47], [7.963, 4.697, 2.821], [4.94, 4.127, 3.326], [4.404, 3.221, 5.825], [7.13, 8.561, 9.505], [2.144, 3.968, 7.185], [9.746, 2.145, 7.642], [0.895, 8.76, 4.342], [0.16, 6.423, 3.789], [7.66, 3.988, 8.077], [1.153, 0.824, 1.112], [8.211, 2.866, 5.262], [4.795, 2.962, 8.475], [8.325, 9.852, 5.077], [7.051, 9.394, 2.314], [8.573, 5.944, 10.071], [3.583, 0.673, 9.851], [2.784, 5.29, 2.947]], "Y": [[3.828, 9.712, 3.059], [7.716, 1.888, 0.781], [4.743, 8.95, 6.72], [7.977, 6.583, 6.023], [0.531, 2.248, 3.692], [5.229, 6.532, 1.491]]}}, "structure_relaxed_by_dft": {"cubic_cell_side_angstrom": 10.086, "positions_angstrom": {"N": [[8.439, 8.811, 6.378], [7.461, 1.286, 5.25], [0.629, 7.889, 2.902], [0.977, 9.328, 0.411], [8.362, 2.501, 8.556], [5.226, 2.84, 4.384], [0.562, 7.265, 5.265], [1.011, 3.056, 8.06], [8.383, 5.46, 8.459], [0.926, 8.221, 7.701], [3.322, 3.784, 8.523], [6.488, 0.931, 2.577], [3.322, 7.241, 6.357], [8.651, 5.972, 3.77], [2.888, 6.373, 1.675], [8.508, 3.28, 3.653], [10.086, 6.737, 0.545], [6.266, 4.765, 2.494], [2.233, 1.734, 0.119], [4.105, 5.57, 4.047]], "O": [[5.819, 7.091, 5.723], [5.98, 8.449, 8.412], [6.128, 3.876, 8.785], [3.527, 3.848, 2.47], [10.057, 0.561, 7.718], [4.943, 2.256, 6.994], [5.728, 8.296, 2.347], [2.435, 7.14, 9.434], [2.76, 3.253, 5.814], [3.877, 9.831, 0.981], [9.884, 0.003, 4.495], [3.081, 9.7, 8.643], [9.663, 2.514, 5.963], [4.831, 1.67, 9.459], [9.833, 1.616, 1.433], [8.663, 8.77, 8.973], [1.251, 5.126, 3.51], [1.516, 5.421, 6.925], [6.837, 9.76, 0.45], [1.485, 4.538, 0.247], [2.334, 9.32, 4.673], [4.773, 4.758, 6.369], [7.493, 9.012, 3.944], [7.562, 4.007, 6.347], [7.279, 7.044, 0.234], [1.824, 0.825, 2.603], [8.606, 8.949, 1.756], [5.001, 0.174, 4.808], [8.44, 4.715, 1.16]], "Si": [[4.44, 6.204, 5.626], [1.838, 8.634, 9.106], [6.072, 1.278, 4.191], [1.694, 6.165, 0.47], [10.02, 8.262, 1.378], [9.517, 9.109, 7.624], [1.646, 7.041, 6.6], [1.975, 3.24, 9.476], [7.973, 4.71, 2.812], [4.952, 4.154, 3.315], [4.43, 3.253, 5.82], [7.149, 8.542, 9.49], [2.148, 3.966, 7.19], [9.742, 2.146, 7.649], [0.882, 8.763, 4.357], [0.183, 6.428, 3.774], [7.668, 3.983, 8.093], [1.16, 0.829, 1.102], [8.166, 2.864, 5.278], [4.816, 2.977, 8.467], [8.284, 9.838, 5.071], [7.031, 9.362, 2.323], [8.616, 5.923, 10.075], [3.58, 0.693, 9.861], [2.801, 5.294, 2.945]], "Y": [[3.777, 9.57, 3.057], [7.712, 1.785, 0.715], [4.754, 8.95, 6.718], [7.964, 6.619, 5.944], [0.426, 2.127, 3.69], [5.256, 6.517, 1.379]]}}, "run_times": ["a learned potential's quench at 7 K/ps in LAMMPS, 4 melts to a run, 4 runs (399 to 402 atoms): 3,814 to 5,726 s each on 4 vCPUs (AMD EPYC).", "a learned potential's quench of 6 small cells in LAMMPS (78 atoms): 306 s on 4 vCPUs (AMD EPYC).", "r²SCAN relaxation, 6 runs (78 to 80 atoms): 20 to 54 s each on 16 vCPUs (AMD EPYC, Intel Xeon).", "r²SCAN single point, 6 runs (78 to 80 atoms): 5 to 15 s each on 16 vCPUs (AMD EPYC, Intel Xeon).", "HSE06 single point, 6 runs (78 to 80 atoms): 11 to 40 s each on 16 vCPUs (AMD EPYC, Intel Xeon)."]}